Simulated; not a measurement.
{"material": "Pnma Mg₂SiO₄(100) on P4/nmm BaHBr(001)", "family": "junctions of semiconductors and insulators", "design": {"substrate": "BaHBr", "film": "Mg2SiO4", "fit": 1}, "method": "One abrupt interface between two stoichiometric slabs in vacuum, at 0 K, with the film strained to the substrate. Indices are on the axes of each space group's standard setting. Each crystal was relaxed beforehand in r²SCAN+rVV10 in VASP. The learned potential PET-MAD ranked its faces and endings, and with D3 chose the arrangement, and but for magnetic metals and some other magnets set the film's thinning and inner displacements and each slab's far face, which DFT holds as they are. r²SCAN+rVV10 in our DFT code (PAW, 480 eV, dipole correction) relaxed up to 6 Å on each side of the interface, and the same atoms of each slab alone, for up to three pairs of endings. The values are those of the pair with the highest work of separation less the cost of its two cuts, which is the potential's less what the bare slabs gain in DFT. Band edges are those of the unstrained bulk crystals in HSE06, plus any spin–orbit shift from r²SCAN in VASP, lined up by the atoms' potentials in each slab's middle, and followed to the interface along any field there.", "check_against_measurements": {"summary": "The valence offsets were compared with published measurements on 103 pairs, whatever face was measured, and the conduction offsets on 40, many of them derived from measured gaps. They were 0.91 and 0.93 eV off (root mean square). Half of the valence offsets were within 0.38 eV, but 19 missed by over 1 eV, and the worst by 3.9 eV. Sorted afterwards, those with a face that is said to be made neutral by a partly filled plane, or with a warning of a field, did no better than predicting no change, and those with a gap of over 6 eV were about 1.2 eV off. The work and the dipole are unchecked. About a fifth of the library was added after this comparison: most of its magnets, ordered alloys and semimetals, every crystal of over 24 atoms, and those with Pr, Nd or a noble gas.", "properties": {"valence offset": {"bar": "missed, with a mean error in a change of 0.92 eV, against a bar of 0.35 and 1.76 for predicting no change", "least_change_taken_as_resolved": "0.95 eV"}, "conduction offset": {"bar": "missed, with a mean error in a change of 0.70 eV, against a bar of 0.35 and 1.42 for predicting no change", "least_change_taken_as_resolved": "0.95 eV"}}}, "warnings": ["Only those faces of Mg₂SiO₄ that have small cells were tried, so it may have one of lower energy.", "Nothing tests how far the two crystals would react in time, or whether this interface could be grown. Other faces, endings or oxygen contents can give very different values."], "substrate": {"formula": "BaHBr", "space_group": "P4/nmm", "lattice_lengths_A": [4.518, 4.518, 7.338], "face": "(001)", "cells_in_the_ending": 1, "outer_planes_before_relaxing": "Br, Ba at 1.1 Å, H₂ at 2.5 Å", "on_the_relaxed_bare_face": "each element's outermost atom lies at a depth of 0.0 Å for Br, 1.2 Å for Ba and 2.6 Å for H", "hse06_gap_eV": 4.08, "r2scan_rvv10_gap_without_spin_orbit_coupling_eV": 3.44, "spin_orbit_coupling_included": true, "bare_ionisation_energy_eV": 6.37, "bare_electron_affinity_eV": 2.29}, "film": {"formula": "Mg2SiO4", "space_group": "Pnma", "lattice_lengths_A": [10.116, 5.941, 4.739], "face": "(100)", "cells_in_the_ending": 1, "outer_planes_before_relaxing": "Mg, O₂ at 0.6 Å, SiO at 1.3 Å, O at 1.7 Å", "on_the_relaxed_bare_face": "each element's outermost atom lies at a depth of 0.0 Å for Mg, 0.2 Å for O and 0.8 Å for Si", "note": "The lattice lengths are the unstrained crystal's, and the bare levels the strained film's.", "hse06_gap_eV": 6.78, "r2scan_rvv10_gap_without_spin_orbit_coupling_eV": 5.67, "spin_orbit_coupling_included": false, "bare_ionisation_energy_eV": 6.52, "bare_electron_affinity_eV": -0.26}, "fit": "3 cells of Mg₂SiO₄(100) on 4 of BaHBr(001), with [001] along [100], in 81.6 Å² and 240 atoms; the film is strained by +1.4% and −4.7% in the plane and +1.5% along its normal", "values": {"valence_offset_eV": -1.21, "conduction_offset_eV": 1.49, "work_of_separation_J_per_m2": 0.63, "shortest_distance_across_A": 2.5, "interface_dipole_eV": -1.06, "alignment": "straddling (type I), with the lower conduction edge in BaHBr and the higher valence edge in BaHBr"}, "standard_errors": {}, "definitions": {"valence_offset_eV": "The film's valence edge less the substrate's.", "conduction_offset_eV": "The film's conduction edge less the substrate's.", "work_of_separation_J_per_m2": "The energy to part the interface into two relaxed slabs, with the film still strained.", "shortest_distance_across_A": "The shortest distance between an atom of the substrate and one of the film.", "interface_dipole_eV": "How far joining raises the film's levels against the substrate's, from where a common vacuum level puts them."}, "search": ["the learned potential PET-MAD, with D3's dispersion, relaxed 32 placings, and has a work of separation of 0.67 J/m² for this one", "BaHBr ends, before relaxing and in one cell of its face, in Br, Ba at 1.1 Å, H₂ at 2.5 Å", "Mg₂SiO₄ ends, before relaxing and in one cell of its face, in Mg, O₂ at 0.6 Å, SiO at 1.3 Å, O at 1.7 Å"], "other_endings": [], "bonding": "shortest distance across 2.50 Å (Mg–Br, the film's atom first); contacts within 1.17 times their covalent radii and 0.7 Å of both atoms' shortest: Mg–Br 3.7 per nm² at 2.50–2.60 Å, O–Ba 2.4 per nm² at 2.93 Å", "structure": {"cell_A": [[4.518, 0.0, 0.0], [0.0, 18.071, 0.0], [0.0, 0.0, 56.0]], "symbols": "Br Ba H H Ba Br Br Ba H H Ba Br Br Ba H H Ba Br Br Ba H H Ba Br Br Ba H H Ba Br Br Ba H H Ba Br Br Ba H H Ba Br Br Ba H H Ba Br Br Ba H H Ba Br Br Ba H H Ba Br Br Ba H H Ba Br Br Ba H H Ba Br Mg O O Si O O Mg Mg O O Si O O Mg Mg O O Si O O Mg Mg O O Si O O Mg Mg O O Si O O Mg Mg O O Si O O Mg Mg O O Si O O Mg Mg O O Si O O Mg Mg O O Si O O Mg Mg O O Si O O Mg Mg O O Si O O Mg Mg O O Si O O Mg Mg O O Si O O Mg Mg O O Si O O Mg Mg O O Si O O Mg Mg O O Si O O Mg Mg O O Si O O Mg Mg O O Si O O Mg Mg O O Si O O Mg Mg O O Si O O Mg Mg O O Si O O Mg Mg O O Si O O Mg Mg O O Si O O Mg Mg O O Si O O Mg", "substrate_atoms": 72, "positions_from_the_learned_potential_A": [[2.26, 0.0, 7.47], [0.0, 2.26, 8.64], [0.0, 18.07, 10.06], [2.25, 2.26, 10.06], [2.25, 0.0, 11.47], [0.0, 2.26, 12.56], [2.26, 0.0, 14.85], [0.0, 2.26, 15.95], [0.0, 0.0, 17.37], [2.26, 2.26, 17.37], [2.26, 0.0, 18.8], [0.0, 2.26, 19.9], [2.26, 0.0, 22.19], [0.01, 2.26, 23.52], [0.01, 17.98, 25.01], [2.28, 2.25, 24.95], [2.27, 17.86, 26.56], [0.13, 2.25, 27.17], [2.26, 4.52, 7.47], [0.0, 6.78, 8.64], [0.0, 4.52, 10.06], [2.25, 6.78, 10.06], [2.25, 4.52, 11.47], [0.0, 6.78, 12.56], [2.26, 4.52, 14.85], [0.0, 6.78, 15.95], [0.0, 4.52, 17.37], [2.26, 6.78, 17.37], [2.26, 4.52, 18.8], [0.0, 6.78, 19.9], [2.26, 4.52, 22.19], [0.0, 6.72, 23.3], [0.01, 4.6, 25.01], [2.26, 6.75, 24.78], [2.27, 4.72, 26.57], [0.05, 7.23, 27.14], [2.26, 9.04, 7.47], [0.0, 11.3, 8.64], [0.0, 9.04, 10.06], [2.25, 11.29, 10.06], [2.25, 9.04, 11.47], [0.0, 11.29, 12.56], [2.26, 9.04, 14.85], [0.0, 11.29, 15.95], [0.0, 9.04, 17.37], [2.26, 11.29, 17.37], [2.26, 9.04, 18.8], [0.0, 11.29, 19.9], [2.26, 9.04, 22.19], [0.0, 11.29, 23.13], [0.01, 9.04, 24.49], [2.26, 11.29, 24.41], [2.26, 9.2, 25.82], [0.02, 11.31, 26.84], [2.26, 13.56, 7.47], [0.0, 15.81, 8.64], [0.0, 13.55, 10.06], [2.25, 15.81, 10.06], [2.25, 13.56, 11.47], [0.0, 15.81, 12.56], [2.26, 13.55, 14.85], [0.0, 15.81, 15.95], [0.0, 13.55, 17.37], [2.26, 15.81, 17.37], [2.26, 13.55, 18.8], [0.0, 15.81, 19.9], [2.26, 13.55, 22.19], [4.52, 15.87, 23.29], [0.01, 13.55, 24.47], [2.26, 15.84, 24.77], [2.26, 13.41, 25.78], [0.05, 15.35, 27.14], [1.06, 17.3, 48.53], [0.25, 3.59, 48.32], [0.25, 0.89, 48.33], [0.87, 2.24, 47.67], [2.45, 2.24, 47.5], [2.3, 17.3, 47.1], [3.48, 0.78, 46.61], [3.48, 3.7, 46.61], [0.23, 2.24, 46.11], [0.01, 17.3, 45.68], [1.6, 17.3, 45.59], [2.27, 15.99, 44.9], [2.27, 0.53, 44.9], [1.28, 2.24, 44.36], [3.57, 17.3, 43.75], [0.01, 3.54, 43.16], [0.01, 0.94, 43.16], [3.85, 2.24, 42.45], [2.25, 2.24, 42.43], [2.52, 17.3, 42.02], [1.25, 0.73, 41.48], [1.25, 3.74, 41.48], [4.51, 2.24, 40.93], [0.25, 17.3, 40.53], [3.17, 17.3, 40.51], [2.5, 16.0, 39.8], [2.49, 0.53, 39.8], [3.46, 2.24, 39.19], [1.21, 17.3, 38.63], [0.24, 3.54, 38.03], [0.24, 0.94, 38.02], [0.91, 2.24, 37.31], [2.51, 2.24, 37.29], [2.25, 17.3, 36.89], [3.51, 0.73, 36.35], [3.51, 3.74, 36.34], [0.26, 2.24, 35.8], [4.51, 17.3, 35.4], [1.59, 17.3, 35.38], [2.27, 16.0, 34.67], [2.27, 0.53, 34.66], [1.31, 2.24, 34.08], [3.53, 17.28, 33.48], [4.52, 3.54, 32.94], [4.52, 0.93, 32.94], [3.84, 2.24, 32.26], [2.25, 2.24, 32.13], [2.49, 17.34, 31.7], [1.2, 0.69, 31.22], [1.2, 3.79, 31.22], [0.01, 2.24, 30.75], [0.2, 17.31, 30.31], [3.14, 17.29, 30.17], [2.49, 15.94, 29.54], [2.52, 0.53, 29.39], [3.33, 2.24, 29.29], [1.06, 11.28, 48.53], [0.25, 15.64, 48.32], [0.25, 12.94, 48.33], [0.87, 14.29, 47.67], [2.45, 14.29, 47.5], [2.3, 11.28, 47.1], [3.48, 12.83, 46.61], [3.48, 15.75, 46.61], [0.23, 14.29, 46.11], [0.01, 11.28, 45.68], [1.6, 11.27, 45.59], [2.27, 9.97, 44.9], [2.27, 12.58, 44.9], [1.28, 14.29, 44.36], [3.57, 11.27, 43.75], [0.01, 15.59, 43.16], [0.01, 12.98, 43.16], [3.85, 14.29, 42.45], [2.25, 14.29, 42.43], [2.52, 11.27, 42.02], [1.25, 12.78, 41.48], [1.25, 15.79, 41.48], [4.51, 14.29, 40.93], [0.25, 11.27, 40.53], [3.17, 11.27, 40.51], [2.5, 9.97, 39.8], [2.49, 12.57, 39.8], [3.46, 14.29, 39.19], [1.21, 11.27, 38.63], [0.24, 15.59, 38.03], [0.24, 12.99, 38.02], [0.91, 14.29, 37.31], [2.51, 14.29, 37.29], [2.25, 11.27, 36.89], [3.51, 12.78, 36.35], [3.51, 15.79, 36.34], [0.26, 14.29, 35.8], [4.51, 11.27, 35.4], [1.59, 11.27, 35.38], [2.27, 9.97, 34.67], [2.27, 12.57, 34.66], [1.31, 14.27, 34.07], [3.53, 11.28, 33.44], [0.01, 15.6, 32.92], [0.02, 12.97, 32.92], [3.86, 14.28, 32.23], [2.27, 14.29, 32.16], [2.51, 11.27, 31.64], [1.24, 12.74, 31.16], [1.23, 15.83, 31.21], [0.04, 14.29, 30.73], [0.21, 11.27, 30.29], [3.16, 11.27, 30.09], [2.54, 9.9, 29.43], [2.54, 12.65, 29.44], [3.41, 14.31, 29.23], [1.06, 5.25, 48.53], [0.25, 9.62, 48.32], [0.25, 6.91, 48.33], [0.87, 8.26, 47.67], [2.45, 8.26, 47.5], [2.3, 5.25, 47.1], [3.48, 6.8, 46.61], [3.48, 9.72, 46.61], [0.23, 8.26, 46.11], [0.01, 5.25, 45.68], [1.6, 5.25, 45.59], [2.27, 3.94, 44.9], [2.27, 6.56, 44.9], [1.28, 8.26, 44.36], [3.57, 5.25, 43.75], [0.01, 9.56, 43.16], [0.01, 6.96, 43.16], [3.85, 8.26, 42.45], [2.25, 8.26, 42.43], [2.52, 5.25, 42.02], [1.25, 6.76, 41.48], [1.25, 9.77, 41.48], [4.51, 8.26, 40.93], [0.25, 5.25, 40.53], [3.17, 5.25, 40.51], [2.5, 3.95, 39.8], [2.49, 6.55, 39.8], [3.46, 8.26, 39.19], [1.21, 5.25, 38.63], [0.24, 9.56, 38.03], [0.24, 6.96, 38.02], [0.91, 8.26, 37.31], [2.51, 8.26, 37.29], [2.25, 5.25, 36.89], [3.51, 6.76, 36.35], [3.51, 9.77, 36.34], [0.26, 8.26, 35.8], [4.51, 5.25, 35.4], [1.59, 5.25, 35.38], [2.27, 3.95, 34.67], [2.27, 6.55, 34.66], [1.31, 8.27, 34.07], [3.54, 5.26, 33.48], [0.02, 9.57, 32.92], [0.01, 6.95, 32.92], [3.86, 8.27, 32.23], [2.27, 8.26, 32.15], [2.49, 5.21, 31.71], [1.23, 6.72, 31.21], [1.24, 9.81, 31.16], [0.04, 8.26, 30.73], [0.19, 5.24, 30.31], [3.13, 5.26, 30.17], [2.51, 3.95, 29.4], [2.49, 6.6, 29.53], [3.41, 8.24, 29.24]], "relaxed_positions_A": [[2.26, 0.0, 7.47], [0.0, 2.26, 8.64], [0.0, 18.07, 10.06], [2.25, 2.26, 10.06], [2.25, 0.0, 11.47], [0.0, 2.26, 12.56], [2.26, 0.0, 14.85], [0.0, 2.26, 15.95], [0.0, 0.0, 17.37], [2.26, 2.26, 17.37], [2.26, 0.0, 18.8], [0.0, 2.26, 19.9], [2.26, 0.0, 22.19], [0.01, 2.26, 23.53], [0.01, 17.97, 25.0], [2.28, 2.26, 24.95], [2.27, 17.86, 26.56], [0.13, 2.25, 27.16], [2.26, 4.52, 7.47], [0.0, 6.78, 8.64], [0.0, 4.52, 10.06], [2.25, 6.78, 10.06], [2.25, 4.52, 11.47], [0.0, 6.78, 12.56], [2.26, 4.52, 14.85], [0.0, 6.78, 15.95], [0.0, 4.52, 17.37], [2.26, 6.78, 17.37], [2.26, 4.52, 18.8], [0.0, 6.78, 19.9], [2.26, 4.52, 22.19], [0.0, 6.72, 23.3], [0.01, 4.61, 25.01], [2.26, 6.75, 24.77], [2.27, 4.72, 26.57], [0.05, 7.21, 27.15], [2.26, 9.04, 7.47], [0.0, 11.3, 8.64], [0.0, 9.04, 10.06], [2.25, 11.29, 10.06], [2.25, 9.04, 11.47], [0.0, 11.29, 12.56], [2.26, 9.04, 14.85], [0.0, 11.29, 15.95], [0.0, 9.04, 17.37], [2.26, 11.29, 17.37], [2.26, 9.04, 18.8], [0.0, 11.29, 19.9], [2.26, 9.04, 22.19], [0.0, 11.29, 23.13], [0.0, 9.04, 24.5], [2.26, 11.29, 24.42], [2.26, 9.2, 25.83], [0.02, 11.31, 26.86], [2.26, 13.56, 7.47], [0.0, 15.81, 8.64], [0.0, 13.55, 10.06], [2.25, 15.81, 10.06], [2.25, 13.56, 11.47], [0.0, 15.81, 12.56], [2.26, 13.55, 14.85], [0.0, 15.81, 15.95], [0.0, 13.55, 17.37], [2.26, 15.81, 17.37], [2.26, 13.55, 18.8], [0.0, 15.81, 19.9], [2.26, 13.55, 22.19], [4.52, 15.87, 23.29], [0.0, 13.55, 24.48], [2.26, 15.84, 24.76], [2.26, 13.4, 25.8], [0.04, 15.37, 27.15], [1.05, 17.3, 48.54], [0.25, 3.59, 48.33], [0.24, 0.89, 48.33], [0.87, 2.24, 47.67], [2.45, 2.24, 47.51], [2.29, 17.3, 47.11], [3.48, 0.78, 46.62], [3.48, 3.7, 46.62], [0.22, 2.24, 46.12], [0.01, 17.3, 45.69], [1.6, 17.3, 45.6], [2.26, 15.99, 44.91], [2.27, 0.53, 44.9], [1.27, 2.24, 44.37], [3.57, 17.3, 43.76], [0.01, 3.54, 43.17], [0.01, 0.94, 43.17], [3.84, 2.24, 42.46], [2.25, 2.24, 42.43], [2.51, 17.3, 42.03], [1.25, 0.73, 41.49], [1.25, 3.74, 41.49], [4.5, 2.24, 40.94], [0.25, 17.3, 40.54], [3.17, 17.3, 40.52], [2.49, 16.0, 39.81], [2.49, 0.53, 39.81], [3.46, 2.24, 39.2], [1.2, 17.3, 38.64], [0.23, 3.54, 38.03], [0.23, 0.94, 38.03], [0.91, 2.24, 37.32], [2.51, 2.24, 37.3], [2.24, 17.3, 36.9], [3.51, 0.73, 36.36], [3.51, 3.74, 36.35], [0.25, 2.24, 35.81], [4.51, 17.3, 35.4], [1.59, 17.3, 35.38], [2.26, 16.0, 34.68], [2.27, 0.53, 34.67], [1.3, 2.24, 34.09], [3.53, 17.29, 33.48], [4.52, 3.55, 32.94], [4.52, 0.93, 32.94], [3.84, 2.24, 32.26], [2.25, 2.24, 32.13], [2.48, 17.34, 31.7], [1.19, 0.69, 31.23], [1.2, 3.79, 31.23], [0.01, 2.24, 30.74], [0.19, 17.31, 30.31], [3.13, 17.29, 30.17], [2.49, 15.95, 29.53], [2.52, 0.53, 29.38], [3.33, 2.24, 29.29], [1.05, 11.28, 48.54], [0.25, 15.64, 48.33], [0.24, 12.94, 48.33], [0.87, 14.29, 47.67], [2.45, 14.29, 47.51], [2.29, 11.27, 47.11], [3.48, 12.83, 46.62], [3.48, 15.75, 46.62], [0.22, 14.29, 46.12], [0.01, 11.27, 45.69], [1.6, 11.27, 45.6], [2.26, 9.97, 44.91], [2.27, 12.58, 44.9], [1.27, 14.29, 44.37], [3.57, 11.27, 43.76], [0.01, 15.59, 43.17], [0.01, 12.98, 43.17], [3.84, 14.29, 42.46], [2.25, 14.29, 42.43], [2.51, 11.27, 42.03], [1.25, 12.78, 41.49], [1.25, 15.79, 41.49], [4.5, 14.29, 40.94], [0.25, 11.27, 40.54], [3.17, 11.27, 40.52], [2.49, 9.97, 39.81], [2.49, 12.57, 39.81], [3.46, 14.29, 39.2], [1.2, 11.27, 38.64], [0.23, 15.59, 38.03], [0.23, 12.99, 38.03], [0.91, 14.29, 37.32], [2.51, 14.29, 37.3], [2.24, 11.27, 36.9], [3.51, 12.78, 36.36], [3.51, 15.79, 36.35], [0.25, 14.29, 35.81], [4.51, 11.27, 35.4], [1.59, 11.27, 35.38], [2.26, 9.97, 34.68], [2.27, 12.57, 34.67], [1.31, 14.27, 34.08], [3.53, 11.27, 33.44], [0.01, 15.6, 32.92], [0.02, 12.97, 32.92], [3.87, 14.28, 32.23], [2.27, 14.29, 32.15], [2.51, 11.27, 31.63], [1.24, 12.74, 31.16], [1.23, 15.83, 31.21], [0.05, 14.29, 30.73], [0.21, 11.27, 30.28], [3.15, 11.28, 30.07], [2.54, 9.9, 29.41], [2.54, 12.65, 29.42], [3.42, 14.32, 29.24], [1.05, 5.25, 48.54], [0.25, 9.62, 48.33], [0.24, 6.91, 48.33], [0.87, 8.26, 47.67], [2.45, 8.26, 47.51], [2.29, 5.25, 47.11], [3.48, 6.8, 46.62], [3.48, 9.72, 46.62], [0.22, 8.26, 46.12], [0.01, 5.25, 45.69], [1.6, 5.25, 45.6], [2.26, 3.94, 44.91], [2.27, 6.56, 44.9], [1.27, 8.26, 44.37], [3.57, 5.25, 43.76], [0.01, 9.56, 43.17], [0.01, 6.96, 43.17], [3.84, 8.26, 42.46], [2.25, 8.26, 42.43], [2.51, 5.25, 42.03], [1.25, 6.76, 41.49], [1.25, 9.77, 41.49], [4.5, 8.26, 40.94], [0.25, 5.25, 40.54], [3.17, 5.25, 40.52], [2.49, 3.95, 39.81], [2.49, 6.55, 39.81], [3.46, 8.26, 39.2], [1.2, 5.25, 38.64], [0.23, 9.56, 38.03], [0.23, 6.96, 38.03], [0.91, 8.26, 37.32], [2.51, 8.26, 37.3], [2.24, 5.25, 36.9], [3.51, 6.76, 36.36], [3.51, 9.77, 36.35], [0.25, 8.26, 35.81], [4.51, 5.25, 35.4], [1.59, 5.25, 35.38], [2.26, 3.95, 34.68], [2.27, 6.55, 34.67], [1.31, 8.27, 34.08], [3.53, 5.26, 33.48], [0.02, 9.58, 32.92], [0.01, 6.95, 32.92], [3.86, 8.27, 32.24], [2.27, 8.26, 32.15], [2.48, 5.21, 31.71], [1.23, 6.72, 31.21], [1.24, 9.81, 31.16], [0.05, 8.26, 30.73], [0.19, 5.24, 30.31], [3.13, 5.26, 30.17], [2.51, 3.95, 29.39], [2.48, 6.6, 29.53], [3.41, 8.23, 29.24]], "largest_force_eV_per_A": 0.042}, "run_times": ["structure search with the learned potential PET-MAD and D3 (240 atoms): 508 s on 16 vCPUs (Intel Xeon).", "r²SCAN+rVV10 potentials and edges of a bulk crystal in our DFT code, 2 runs (6 to 28 atoms): 4 to 7 s each on 16 vCPUs (AMD EPYC, Intel Xeon).", "HSE06 band edges of a bulk crystal in our DFT code, 2 runs (6 to 28 atoms): 5 to 14 s each on 16 vCPUs (AMD EPYC, Intel Xeon).", "r²SCAN+rVV10 relaxation of a slab in our DFT code, 3 runs (72 to 240 atoms): 56 to 566 s each on 16 vCPUs (Intel Xeon).", "r²SCAN+rVV10 single point of a slab in our DFT code, 3 runs (72 to 240 atoms): 73 to 498 s each on 16 vCPUs (Intel Xeon)."]}